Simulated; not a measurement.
{"formula": "Sr3TaP3O", "space_group": "Pnma", "property": "band gap", "method": {"name": "HSE06, without phonons or spin–orbit coupling, but for the values that name the coupling", "program": "dft", "known_error": "In our tests on 150 semiconductors to which it gave 1 to 4 eV, HSE06 missed the measured gap by 0.3 eV on average, and was up to about 1 eV too narrow in ionic ones."}, "notes": ["HSE06's band edges were sought on its k-mesh, at points where the ground state's bands lie at or near their edges, and where its own levels pointed to a narrower gap. So a place that symmetry doesn't fix is usually taken from those bands, and is only rough.", "The change that spin–orbit coupling makes to the gap is from HSE06 made self-consistent with it.", "Coordinates of k are in the reciprocal axes of the conventional cell."], "values": {"band_gap_eV": 1.99, "gap_type": "indirect, but nearly direct", "valence_top_at": "Γ", "conduction_bottom_at": "near k = (0, 0.33, 0.17)", "least_direct_gap_eV": 2.01, "least_direct_gap_at": "near k = (0, 0.3, 0)", "band_gap_with_spin_orbit_eV": 1.98, "least_direct_gap_with_spin_orbit_eV": 2.01}, "structure": {"cell": {"a": 6.275, "b": 10.483, "c": 12.683}, "sites": [["Sr", "4c", 0.2332, 0.25, 0.1312], ["Sr", "8d", 0.2499, 0.542, 0.3707], ["Ta", "4c", 0.163, 0.25, 0.5497], ["P", "4c", 0.2384, 0.25, 0.3673], ["P", "8d", 0.2393, 0.55, 0.1231], ["O", "4c", 0.3641, 0.25, 0.9455]], "relaxed_in": "r²SCAN+rVV10", "starting_structure": "a guess, made by putting other elements into another crystal's structure, and relaxing or resizing it with learned potentials"}, "ground_state": {"method": "r²SCAN+rVV10", "program": "dft", "energy_above_hull_meV_per_atom": 0, "band_gap_eV": 1.61, "band_gap_with_spin_orbit_eV": 1.6, "magnetic_order": "none"}, "notes_on_the_results": {"notes": ["At their nearest, the two edges' k-points lie 0.22 Å⁻¹ apart."]}, "run_times": {"this_property": ["HSE06 single point with band energies (32 atoms, 8 k-points, bands at 7 k-points): 57 s on 32 vCPUs (AMD EPYC).", "HSE06 single point with band energies (32 atoms, 4 k-points, bands at 3 k-points): 48 s on 16 vCPUs (AMD EPYC).", "HSE06+SOC single point with band energies (32 atoms, 4 k-points, bands at 3 k-points): 3.5 min on 32 vCPUs (AMD EPYC).", "Together these used 2.6 vCPU-hours."]}}